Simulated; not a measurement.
{"series": "Paramagnetic pairs with vanadium (V, which isn't a vacancy) on a site of Si in 4H-SiC, at the charge +1", "what_changes": "its partner (a small v is a vacancy)", "about": "These values are gathered from the members' own records, and the series may have further members that aren't given here. A pair of members is compared in the methods that have both. The methods disagree on it if two put it in opposite orders, each by more than any stated margin, and it's otherwise too close to tell if one is within that margin. Signs are counted likewise. A percentage is null where the mean size is within the margin. Agreement between methods doesn't show that they're right.", "quantities": [{"quantity": "the principal hyperfine coupling of ¹³C, for the shell and along the axis where it's largest in HSE06, in MHz", "methods_and_checks": ["These are calculated by DFT in VASP, in HSE06, a dielectric-dependent PBE0, r²SCAN and PBEsol, all at HSE06's static structure, with no spin–orbit coupling. Even in the hybrids, a small isotropic part can be off by tens of per cent or more for that reason, as each record's tests on radicals show. Each cell has one k-point. For the same spin density a coupling goes as 1/S. Against measured couplings, HSE06's median error in size was 7% for nuclei other than transition-metal guests' own, which passed our check, and 39% for those, which missed it: d³ and d⁵ ions were too small, and the d⁷ and d⁸ ions of Co, Ni and Cu too large."], "members": [{"member": "As_Si, S = 1/2", "note": "on the hexagonal site of Si and the quasi-cubic site of Si", "HSE06": -22.3, "DD-PBE0": -20.1, "r²SCAN": -17.9, "PBEsol": -17.4}, {"member": "C_i, S = 1", "note": "on the quasi-cubic site of Si; another state is close", "HSE06": -15.7, "DD-PBE0": -15.3, "r²SCAN": 3.51}, {"member": "Cl_C, S = 3/2", "note": "on the quasi-cubic site of C and the quasi-cubic site of Si; another state is close", "HSE06": 12.9, "DD-PBE0": 13.0, "r²SCAN": 12.9, "PBEsol": 13.1}, {"member": "F_C, S = 3/2", "note": "on the hexagonal site of C and the quasi-cubic site of Si; another state is close; never the lowest charge", "HSE06": -11.5, "DD-PBE0": -10.8, "r²SCAN": -10.1, "PBEsol": -10.0}, {"member": "F_i, S = 1/2", "note": "on the quasi-cubic site of Si", "HSE06": -21.5, "DD-PBE0": -16.9, "r²SCAN": -20.4, "PBEsol": -12.0}, {"member": "H_i, S = 1/2", "note": "on the quasi-cubic site of Si", "HSE06": -18.7, "DD-PBE0": -15.5, "r²SCAN": -17.8, "PBEsol": -12.8}, {"member": "Mg_Si, S = 1", "note": "on the hexagonal site of Si and the quasi-cubic site of Si", "HSE06": 62.2, "DD-PBE0": 55.0, "r²SCAN": 69.9, "PBEsol": 40.8}, {"member": "P_C, S = 1/2", "note": "on the quasi-cubic site of C and the quasi-cubic site of Si", "HSE06": -23.1, "DD-PBE0": -18.9, "r²SCAN": -23.7, "PBEsol": -14.2}, {"member": "P_Si, S = 1/2", "note": "on the quasi-cubic site of Si and the quasi-cubic site of Si", "HSE06": -21.8, "DD-PBE0": -19.8, "r²SCAN": -18.9, "PBEsol": -17.7}, {"member": "S_C, S = 1", "note": "on the quasi-cubic site of C and the quasi-cubic site of Si", "HSE06": -12.9, "DD-PBE0": -12.1, "r²SCAN": -10.8, "PBEsol": -11.0}, {"member": "Sc_Si, S = 1/2", "note": "on the quasi-cubic site of Si and the quasi-cubic site of Si", "HSE06": 164.0, "DD-PBE0": 145.0, "r²SCAN": 189.0}, {"member": "v_C, S = 1", "note": "on the hexagonal site of C and the hexagonal site of Si", "HSE06": -15.8, "DD-PBE0": -13.3, "r²SCAN": -12.3, "PBEsol": -10.3}]}, {"quantity": "the principal hyperfine coupling of ²⁹Si, for the shell and along the axis where it's largest in HSE06, in MHz", "methods_and_checks": ["These are calculated by DFT in VASP, in HSE06, a dielectric-dependent PBE0, r²SCAN and PBEsol, all at HSE06's static structure, with no spin–orbit coupling. Even in the hybrids, a small isotropic part can be off by tens of per cent or more for that reason, as each record's tests on radicals show. Each cell has one k-point. For the same spin density a coupling goes as 1/S. Against measured couplings, HSE06's median error in size was 7% for nuclei other than transition-metal guests' own, which passed our check, and 39% for those, which missed it: d³ and d⁵ ions were too small, and the d⁷ and d⁸ ions of Co, Ni and Cu too large."], "members": [{"member": "As_Si, S = 1/2", "note": "on the hexagonal site of Si and the quasi-cubic site of Si", "HSE06": -44.3, "DD-PBE0": -47.7, "r²SCAN": -52.4, "PBEsol": -56.3}, {"member": "C_i, S = 1", "note": "on the quasi-cubic site of Si; another state is close", "HSE06": -14.7, "DD-PBE0": -15.8, "r²SCAN": -18.4, "PBEsol": -16.4}, {"member": "Cl_C, S = 3/2", "note": "on the quasi-cubic site of C and the quasi-cubic site of Si; another state is close", "HSE06": -76.7, "DD-PBE0": -71.1, "r²SCAN": -85.9, "PBEsol": -59.6}, {"member": "F_C, S = 3/2", "note": "on the hexagonal site of C and the quasi-cubic site of Si; another state is close; never the lowest charge", "HSE06": -123.0, "DD-PBE0": -116.0, "r²SCAN": -142.0, "PBEsol": -98.2}, {"member": "F_i, S = 1/2", "note": "on the quasi-cubic site of Si. In PBEsol this coupling differs between the one k-point and a mesh by 12% of the larger.", "HSE06": -18.3, "DD-PBE0": -19.3, "r²SCAN": -16.3, "PBEsol": -23.6}, {"member": "H_i, S = 1/2", "note": "on the quasi-cubic site of Si", "HSE06": -37.8, "DD-PBE0": -39.8, "r²SCAN": -37.4, "PBEsol": -45.1}, {"member": "Mg_Si, S = 1", "note": "on the hexagonal site of Si and the quasi-cubic site of Si", "HSE06": 14.6, "DD-PBE0": 12.9, "r²SCAN": 13.6, "PBEsol": 9.21}, {"member": "P_C, S = 1/2", "note": "on the quasi-cubic site of C and the quasi-cubic site of Si", "HSE06": -30.5, "DD-PBE0": -32.1, "r²SCAN": -31.5, "PBEsol": -36.5}, {"member": "P_Si, S = 1/2", "note": "on the quasi-cubic site of Si and the quasi-cubic site of Si", "HSE06": -34.5, "DD-PBE0": -37.0, "r²SCAN": -39.2, "PBEsol": -43.8}, {"member": "S_C, S = 1", "note": "on the quasi-cubic site of C and the quasi-cubic site of Si", "HSE06": -19.5, "DD-PBE0": -20.3, "r²SCAN": -20.3, "PBEsol": -22.5}, {"member": "Sc_Si, S = 1/2", "note": "on the quasi-cubic site of Si and the quasi-cubic site of Si", "HSE06": 31.3, "DD-PBE0": 27.3, "r²SCAN": 28.0, "PBEsol": 16.0}, {"member": "v_C, S = 1", "note": "on the hexagonal site of C and the hexagonal site of Si. In PBEsol this coupling differs between the one k-point and a mesh by 11% of the larger.", "HSE06": -13.6, "DD-PBE0": -13.8, "r²SCAN": -14.7, "PBEsol": -14.5}], "agreement": {"margin": 1.0, "all methods": {"on_each_member's_sign": {"agree": 12, "disagree": 0}, "on_each_pair's_order": {"agree": 63, "disagree": 3}}, "DD-PBE0 against HSE06": {"on_each_member's_sign": {"agree": 12, "disagree": 0}, "on_each_pair's_order": {"agree": 65, "disagree": 0, "too_close_to_tell": 1}, "mean_difference": -0.475, "mean_absolute_difference_as_percent_of_the_mean_size": 6.7, "mean_absolute_difference_in_changes_between_members_as_percent_of_their_mean_size": 7.8}, "r²SCAN against HSE06": {"on_each_member's_sign": {"agree": 12, "disagree": 0}, "on_each_pair's_order": {"agree": 64, "disagree": 2}, "mean_difference": -4.13, "mean_absolute_difference_as_percent_of_the_mean_size": 11.8, "mean_absolute_difference_in_changes_between_members_as_percent_of_their_mean_size": 13.7}, "PBEsol against HSE06": {"on_each_member's_sign": {"agree": 12, "disagree": 0}, "on_each_pair's_order": {"agree": 65, "disagree": 1}, "mean_difference": -2.02, "mean_absolute_difference_as_percent_of_the_mean_size": 23.6, "mean_absolute_difference_in_changes_between_members_as_percent_of_their_mean_size": 27.5}}}]}